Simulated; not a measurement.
{"title": "Electromigration barriers: the Al vacancy in Zr4Al3", "crystal": {"formula": "Zr4Al3", "structure": "space group P6/mmm", "space group": "P6/mmm (191)", "r²SCAN conventional cell's edges in Å, and its angles": [5.443, 5.443, 5.382, 90.0, 90.0, 120.0]}, "method": "Plane-wave PAW DFT in our DFT code, in a periodic cell of 112 sites, at the perfect crystal's lattice at 0 K, with no spin–orbit coupling or zero-point energy. The learned potential PET-MAD proposed the starting structures, and gives none of the values. Structures and vibrations are r²SCAN's, without spin, with 0.25 eV of Gaussian smearing and k-points about 0.19 Å⁻¹ apart. Energies are single points on an interpolated mesh that is three times as fine, extrapolated from 0.15 eV of smearing to none, each with a search for lower electronic and magnetic states at 0.33 Å⁻¹. PBEsol and RPBE take those structures, scaled to their own volumes of the crystal. The smooth cutoff's middle is 360 eV in r²SCAN and 360 eV in the others. Each energy is corrected to zero pressure, by r²SCAN's stress and bulk modulus.", "lab_check": "This method missed its lab check. The main method differed from the measured values of 12 energies of vacancies' formation and migration by 12% on average; 5 elements' activation energies of self-diffusion by 3% on average; 5 elements' diffusion coefficients at high temperatures by a factor of 6.9 on average (all too low); 7 tracers' activation energies in compounds by 27% on average (5 too high); and 4 tracers' diffusion coefficients in compounds by a factor of 110 on average (all too low). Those are in Al, Co, Cu, Mo, MoSi2, Ni2Si, Ni3Al, NiAl, TiAl and W, and we found no firm value for Ru, Rh or Ir. Only the compounds' tracers were outside our limits. Compounds were taken as exactly stoichiometric, though a slight excess of one element can move their energies by more than these misses.", "our_tests": "In r²SCAN, in five or six crystals of high symmetry, cells of over twice the size moved 24 single defects' formation energies by 2% on average (0.13 eV at most), and 10 vacancies' barriers by 2% (0.08 eV). One of those cells' 9 searches for an interstitial missed its lowest form, by 0.2 eV. Denser k-points moved such energies by under 1% on average, and prefactors by up to threefold. A second search, on another potential, repeated 20 of 20 defects' barriers, and VASP's single points differed on 13 by under 1% on average (0.04 eV at most). A search can still miss a lower form or route. ", "about": "As this defect travels it carries 1 Al atom the other way. A migration barrier is the highest saddle of the lowest route found on which the defect advances without end, over the lowest form that has the same atoms, which needn't lie on that route. How much it carries depends on its number too, so the activation energy adds its formation energy, with atoms taken from or given to the bulk. That is an effective energy at 300 °C, with the chemical potentials that the bulk's single defects set at the exact composition. Rates are from classical harmonic transition-state theory, with the forms in equilibrium with each other, and are poor for barriers under about 0.15 eV. All methods use r²SCAN's vibrations of all the free atoms, in which any mode under 1.0 THz counts as that, but for a saddle's unstable one. Diffusion is that of a walk on the listed hops. A hop with no prefactor of its own takes that of r²SCAN's limiting one, and a form with no vibrations of its own takes the entropy of r²SCAN's lowest. The walk's count of parallel paths can be threefold off. The temperatures stand for a working chip, an accelerated test and the hottest step in making its wiring, at zero pressure. The current's force isn't calculated here. Lengths are in Å, volumes in Å³, charges in e and moments in μB. Directions have three indices. Bader charges are rough, and are left out where the program found their basins unstable.", "search": {"about": "The potential tried hops of near atoms of either element into an empty site, and of two in a chain where one alone fell back. The defect had to stay within about 5 Å across, with at most three further misplaced atoms or empty sites. It sought no saddle over 7 eV. r²SCAN screened the likely hops by single points, and refined the lowest routes by climbing-image elastic bands.", "on the potential": {"forms": 26, "elastic bands": 71}, "in r²SCAN": {"single points": 8, "relaxations": 1, "elastic bands": 3}}, "effective formation energy of its lowest form, eV": {"r²SCAN": 2.11, "PBEsol": 2.05, "RPBE": 1.91, "spread": "0.20 eV, or 10% of their mean size"}, "supercell": [[5.443, -9.4276, 0.0], [-5.443, -9.4276, 0.0], [0.0, 0.0, -21.5278]], "perfect crystal, in r²SCAN": {"Al": {"mean Bader charge": -0.84, "mean Bader volume": 20.6}, "Zr": {"mean Bader charge": 0.63, "mean Bader volume": 19.05}}, "forms, with energies over each method's lowest": [{"form": 1, "energy, eV": {"r²SCAN": 0.0, "PBEsol": 0.0, "RPBE": 0.0}, "in r²SCAN": {"parts": [{"part": "Al vacancy", "neighbours": {"Al": "4 at 2.67", "Zr": "4 at 3.11, 4 at 3.13"}, "neighbours in the perfect cell": {"Al": "4 at 2.72", "Zr": "4 at 3.06, 4 at 3.12"}, "neighbours' mean Bader charges": {"Al": -0.91, "Zr": 0.55}}], "structure": {"elements, in order": "Al47Zr64", "positions": [[2.7384, -9.4238, -16.1458], [1.3132, -7.0885, -16.1458], [-1.3608, -7.0706, -10.7725], [2.7218, -9.4279, -10.7684], [1.3592, -7.0715, -10.7647], [-1.3604, -7.0706, -5.3819], [2.7218, -9.4274, -5.3819], [1.3613, -7.0706, -5.3819], [-1.3608, -7.0709, 0.0087], [2.7218, -9.4281, 0.0046], [1.3592, -7.0718, 0.0009], [1.3603, -11.7846, -16.1458], [-0.0394, -4.7458, -16.1458], [-1.3491, -2.3439, -16.1458], [1.3607, -11.7844, -10.7704], [-0.0016, -4.7146, -10.7647], [-1.3609, -2.3564, -10.7685], [1.3611, -11.7844, -5.3819], [0.0005, -4.7136, -5.3819], [-1.3604, -2.357, -5.3819], [1.3608, -11.7846, 0.0066], [-0.0016, -4.7148, 0.0009], [-1.3609, -2.3566, 0.0046], [1.3603, -2.357, -16.1458], [-0.0179, -14.1454, -16.1458], [-1.3733, -11.7977, -16.1458], [1.3607, -2.3569, -10.7704], [-0.0004, -14.1409, -10.7684], [-1.3607, -11.7849, -10.7685], [1.3611, -2.3569, -5.3819], [0.0005, -14.1414, -5.3819], [-1.3604, -11.7842, -5.3819], [1.3607, -2.3571, 0.0066], [-0.0003, -14.1411, 0.0046], [-1.3606, -11.7851, 0.0046], [4.0818, -7.0708, -16.1458], [-2.683, -9.3959, -16.1459], [-4.0357, -7.0531, -16.1458], [4.0822, -7.0706, -10.7704], [-2.72, -9.4267, -10.7647], [-4.0808, -7.0697, -10.7647], [4.0826, -7.0706, -5.3819], [-2.7212, -9.4277, -5.3819], [-4.0821, -7.0707, -5.3819], [4.0822, -7.0708, 0.0066], [-2.72, -9.4269, 0.0008], [-4.0808, -7.0699, 0.0009], [0.0266, -9.4744, -14.7526], [0.002, -9.4315, -12.1754], [0.0156, -6.2758, -13.4476], [2.7112, -7.8547, -13.4631], [0.0004, -9.428, -9.3678], [-0.0003, -9.4264, -6.7843], [0.0002, -6.285, -8.0743], [2.7212, -7.8557, -8.0756], [-0.0003, -9.4265, -3.9796], [0.0005, -9.4282, -1.396], [0.0003, -6.2851, -2.6895], [2.7213, -7.8558, -2.6881], [0.0021, -9.4318, -20.1163], [0.0266, -9.4745, -17.5392], [0.0154, -6.2761, -18.844], [2.7113, -7.8549, -18.8286], [-2.749, -4.667, -14.7525], [-2.724, -4.7097, -12.1754], [2.719, -11.0002, -13.4603], [-0.004, -3.1519, -13.4631], [-2.7217, -4.7131, -9.3679], [-2.7205, -4.7148, -6.7843], [2.7219, -10.9987, -8.0756], [0.0004, -3.1432, -8.0757], [-2.7205, -4.7149, -3.9796], [-2.7217, -4.7133, -1.396], [2.7219, -10.9988, -2.6883], [0.0005, -3.1433, -2.6882], [-2.724, -4.71, -20.1162], [-2.7489, -4.6673, -17.539], [2.719, -11.0003, -18.8312], [-0.0039, -3.1522, -18.8286], [2.7022, -4.7248, -14.7528], [2.7097, -4.7205, -12.169], [-2.7182, -10.9894, -13.4631], [0.0018, -12.5688, -13.4604], [2.7232, -4.7128, -9.365], [2.7222, -4.7135, -6.7837], [-2.7214, -10.998, -8.0756], [0.0002, -12.5701, -8.0756], [2.7222, -4.7136, -3.9801], [2.7233, -4.7129, -1.3988], [-2.7214, -10.9981, -2.6882], [0.0002, -12.5701, -2.6883], [2.7098, -4.7207, -20.1228], [2.7021, -4.7249, -17.5389], [-2.7181, -10.9897, -18.8286], [0.0018, -12.569, -18.8313], [0.0186, 0.0109, -14.7528], [0.0114, 0.0067, -12.1689], [0.0095, -15.7142, -13.463], [-2.7379, -7.8657, -13.4476], [-0.0015, -0.0009, -9.365], [0.0, -0.0001, -6.7837], [0.0008, -15.713, -8.0757], [-2.7212, -7.8562, -8.0743], [0.0001, -0.0002, -3.9801], [-0.0015, -0.001, -1.3988], [0.0008, -15.7132, -2.6882], [-2.7212, -7.8563, -2.6896], [0.0114, 0.0065, -20.1227], [0.0186, 0.0108, -17.5389], [0.0096, -15.7144, -18.8286], [-2.7381, -7.8658, -18.844]]}}}], "hops, with energies likewise": [{"hop": 1, "from form": 1, "to form": 1, "moves": ["Al goes 2.63 Å along about ⟨100⟩, from Al's site to Al's site"], "saddle, eV": {"r²SCAN": 1.19, "PBEsol": 1.04, "RPBE": 1.02}, "r²SCAN Vineyard prefactor from form 1, THz": 12.0}, {"hop": 2, "from form": 1, "to form": 1, "moves": ["Al goes 5.36 Å along about ⟨001⟩, from Al's site to Al's site"], "saddle, eV": {"r²SCAN": 6.79, "PBEsol": 6.29, "RPBE": 6.18}, "r²SCAN Vineyard prefactor from form 1, THz": 930.0}], "directions": {"in the basal plane": {"the hops in one period of r²SCAN's route, each in some orientation and sense": [1, 1], "limiting hop": {"r²SCAN": 1, "PBEsol": 1, "RPBE": 1}, "migration barrier, eV": {"r²SCAN": 1.19, "PBEsol": 1.04, "RPBE": 1.02, "spread": "0.17 eV, or 16% of their mean size"}, "activation energy, with its formation, eV": {"r²SCAN": 3.3, "PBEsol": 3.09, "RPBE": 2.93, "spread": "0.37 eV, or 12% of their mean size"}, "r²SCAN migration volume": 1.8, "rates": {"r²SCAN unstable mode, i THz": 5.0, "r²SCAN Vineyard prefactor from form 1, in the fixed cell, THz": 12.0, "prefactor with thermal expansion, as used, THz": 17.0, "log10 of the passages over one such saddle each way, per second, over the number of defects in the lowest form": {"100 °C": {"r²SCAN": -2.9, "PBEsol": -0.8, "RPBE": -0.6, "spread": 2.3}, "300 °C": {"r²SCAN": 2.7, "PBEsol": 4.1, "RPBE": 4.2, "spread": 1.5}, "400 °C": {"r²SCAN": 4.3, "PBEsol": 5.4, "RPBE": 5.6, "spread": 1.3}}}, "log10 of the defect's own diffusion coefficient at 300 °C, in cm²/s": {"r²SCAN": -12.4, "PBEsol": -11.0, "RPBE": -10.9}, "limiting saddle, in r²SCAN": {"moving atoms": [{"element": "Al", "off the straight line": 0.05, "neighbours": {"Al": "1 at 2.52", "Zr": "2 at 2.84, 2 at 2.93"}}], "structure": {"elements, in order": "Al47Zr64", "positions": [[2.6586, -9.3892, -16.1458], [0.0, -7.1413, -16.1458], [-1.3629, -7.068, -10.747], [2.7223, -9.4242, -10.7614], [1.3629, -7.068, -10.747], [-1.3618, -7.0678, -5.3819], [2.7225, -9.4247, -5.3819], [1.3618, -7.0678, -5.3819], [-1.3628, -7.068, -0.0168], [2.7223, -9.4242, -0.0024], [1.3629, -7.068, -0.0168], [1.3782, -11.8337, -16.1458], [0.0, -4.6218, -16.1459], [-1.3661, -2.3163, -16.1458], [1.3604, -11.7859, -10.7652], [0.0, -4.7029, -10.7423], [-1.3622, -2.3497, -10.7607], [1.3612, -11.7824, -5.3819], [0.0, -4.71, -5.3819], [-1.3609, -2.3534, -5.3819], [1.3604, -11.7859, 0.0014], [0.0, -4.7029, -0.0215], [-1.3622, -2.3497, -0.0032], [1.3662, -2.3163, -16.1458], [0.0001, -14.1678, -16.1458], [-1.3781, -11.8337, -16.1458], [1.3622, -2.3497, -10.7607], [0.0, -14.1434, -10.764], [-1.3604, -11.7859, -10.7652], [1.3609, -2.3534, -5.3819], [0.0, -14.1391, -5.3819], [-1.3612, -11.7824, -5.3819], [1.3622, -2.3497, -0.0032], [0.0, -14.1434, 0.0001], [-1.3604, -11.7859, 0.0014], [4.0592, -7.0653, -16.1458], [-2.6586, -9.3892, -16.1458], [-4.0591, -7.0653, -16.1458], [4.0808, -7.0694, -10.7705], [-2.7223, -9.4242, -10.7614], [-4.0808, -7.0694, -10.7705], [4.0829, -7.0682, -5.3819], [-2.7225, -9.4247, -5.3819], [-4.0829, -7.0682, -5.3819], [4.0808, -7.0694, 0.0066], [-2.7223, -9.4242, -0.0024], [-4.0808, -7.0694, 0.0066], [0.0, -9.5886, -14.7117], [0.0, -9.4379, -12.1405], [0.0, -6.2504, -13.3577], [2.6908, -7.8644, -13.4594], [0.0, -9.4288, -9.3553], [0.0, -9.4246, -6.7806], [0.0, -6.2799, -8.0641], [2.7226, -7.8523, -8.0723], [0.0, -9.4246, -3.9832], [0.0, -9.4288, -1.4085], [0.0, -6.2799, -2.6998], [2.7226, -7.8523, -2.6915], [0.0, -9.438, -20.1511], [0.0, -9.5886, -17.5799], [0.0, -6.2504, -18.9339], [2.6908, -7.8644, -18.8322], [-2.6947, -4.7192, -14.7534], [-2.7167, -4.7117, -12.1709], [2.7149, -10.9937, -13.4592], [0.0, -3.1273, -13.4436], [-2.7248, -4.7091, -9.3621], [-2.7221, -4.7119, -6.782], [2.723, -10.9953, -8.072], [0.0, -3.1391, -8.0703], [-2.7221, -4.7119, -3.9819], [-2.7248, -4.7091, -1.4018], [2.723, -10.9953, -2.6918], [0.0, -3.1391, -2.6935], [-2.7167, -4.7117, -20.1208], [-2.6947, -4.7192, -17.5383], [2.7149, -10.9937, -18.8325], [0.0, -3.1273, -18.8481], [2.6948, -4.7192, -14.7533], [2.7167, -4.7117, -12.1708], [-2.7148, -10.9937, -13.4592], [0.0, -12.5961, -13.4564], [2.7248, -4.7091, -9.3621], [2.7221, -4.7119, -6.782], [-2.723, -10.9953, -8.072], [0.0, -12.5685, -8.0727], [2.7221, -4.7119, -3.9818], [2.7248, -4.7091, -1.4017], [-2.723, -10.9953, -2.6918], [0.0, -12.5685, -2.6912], [2.7167, -4.7117, -20.1208], [2.6948, -4.7192, -17.5383], [-2.7148, -10.9937, -18.8325], [0.0, -12.5961, -18.8352], [0.0, 0.0205, -14.7561], [0.0, 0.0153, -12.1719], [0.0, -15.7236, -13.4682], [-2.6908, -7.8644, -13.4594], [0.0, 0.0042, -9.3639], [0.0, 0.0029, -6.783], [0.0, -15.7103, -8.0743], [-2.7226, -7.8523, -8.0723], [0.0, 0.0029, -3.9808], [0.0, 0.0042, -1.3999], [0.0, -15.7103, -2.6895], [-2.7226, -7.8523, -2.6915], [0.0, 0.0153, -20.1197], [0.0, 0.0205, -17.5355], [0.0, -15.7236, -18.8234], [-2.6908, -7.8644, -18.8322]]}}}, "along c": {"the hops in one period of r²SCAN's route, each in some orientation and sense": [2], "limiting hop": {"r²SCAN": 2, "PBEsol": 2, "RPBE": 2}, "migration barrier, eV": {"r²SCAN": 6.79, "PBEsol": 6.29, "RPBE": 6.18, "spread": "0.61 eV, or 9% of their mean size"}, "activation energy, with its formation, eV": {"r²SCAN": 8.9, "PBEsol": 8.34, "RPBE": 8.09, "spread": "0.81 eV, or 10% of their mean size"}, "r²SCAN migration volume": 18.4, "rates": {"r²SCAN unstable mode, i THz": 5.2, "r²SCAN Vineyard prefactor from form 1, in the fixed cell, THz": 930.0, "prefactor with thermal expansion, as used, THz": 42000.0, "log10 of the passages over one such saddle each way, per second, over the number of defects in the lowest form": {"100 °C": {"r²SCAN": -75.1, "PBEsol": -68.3, "RPBE": -66.9, "spread": 8.2}, "300 °C": {"r²SCAN": -43.1, "PBEsol": -38.7, "RPBE": -37.8, "spread": 5.3}, "400 °C": {"r²SCAN": -34.2, "PBEsol": -30.5, "RPBE": -29.7, "spread": 4.5}}}, "log10 of the defect's own diffusion coefficient at 300 °C, in cm²/s": {"r²SCAN": -57.7, "PBEsol": -53.2, "RPBE": -52.3}, "limiting saddle, in r²SCAN": {"moving atoms": [{"element": "Al", "off the straight line": 0.41, "neighbours": {"Zr": "2 at 2.40, 2 at 2.78"}}], "structure": {"elements, in order": "Al47Zr64", "positions": [[2.7024, -9.4294, -16.1768], [1.2918, -7.0616, -16.1521], [-1.1567, -7.425, -13.4548], [2.7024, -9.4294, -10.7329], [1.2918, -7.0616, -10.7576], [-1.3637, -7.0658, -5.3722], [2.7174, -9.4244, -5.3744], [1.3562, -7.0675, -5.3703], [-1.3637, -7.0657, -0.0097], [2.7174, -9.4244, -0.0074], [1.3563, -7.0675, -0.0116], [1.3823, -11.8218, -16.1447], [0.0038, -4.7128, -16.2057], [-1.365, -2.3793, -16.1725], [1.3823, -11.8218, -10.765], [0.0038, -4.7128, -10.704], [-1.3651, -2.3793, -10.7372], [1.3593, -11.7821, -5.3791], [-0.0049, -4.7096, -5.3705], [-1.3648, -2.3546, -5.3742], [1.3593, -11.7821, -0.0027], [-0.0049, -4.7096, -0.0113], [-1.3648, -2.3546, -0.0077], [1.3666, -2.3308, -16.1737], [0.0215, -14.1488, -16.1726], [-1.3496, -11.7688, -16.1768], [1.3666, -2.3308, -10.736], [0.0215, -14.1488, -10.7371], [-1.3496, -11.7689, -10.7329], [1.3592, -2.3518, -5.3772], [-0.0001, -14.1367, -5.3742], [-1.3615, -11.7794, -5.3744], [1.3592, -2.3518, -0.0047], [-0.0001, -14.1367, -0.0077], [-1.3615, -11.7794, -0.0074], [4.0567, -7.0627, -16.1737], [-2.695, -9.3634, -16.1522], [-4.0851, -7.0734, -16.2058], [4.0567, -7.0627, -10.7359], [-2.695, -9.3634, -10.7575], [-4.0851, -7.0734, -10.7038], [4.0785, -7.0668, -5.3772], [-2.7221, -9.4222, -5.3703], [-4.0835, -7.0644, -5.3705], [4.0785, -7.0668, -0.0047], [-2.7221, -9.4222, -0.0116], [-4.0835, -7.0644, -0.0114], [0.0655, -9.5409, -14.789], [0.0655, -9.541, -12.1207], [0.5731, -5.7638, -13.4548], [2.6826, -7.8816, -13.4548], [0.0354, -9.489, -9.3332], [-0.0005, -9.4268, -6.7763], [0.0105, -6.2737, -8.0404], [2.699, -7.8503, -8.0613], [-0.0025, -9.4233, -3.9797], [-0.0025, -9.4233, -1.4021], [-0.0015, -6.28, -2.6909], [2.7177, -7.8507, -2.6909], [-0.0005, -9.4268, -20.1334], [0.0354, -9.4889, -17.5765], [0.0105, -6.2737, -18.8693], [2.699, -7.8502, -18.8483], [-2.6347, -4.8642, -14.7505], [-2.6347, -4.8642, -12.1591], [2.717, -11.0092, -13.4548], [-0.0167, -3.0459, -13.4548], [-2.7486, -4.6668, -9.3578], [-2.7231, -4.7111, -6.7812], [2.7197, -11.0011, -8.0606], [-0.0055, -3.1461, -8.0574], [-2.7246, -4.7085, -3.9764], [-2.7246, -4.7085, -1.4054], [2.7186, -10.9943, -2.6909], [-0.0011, -3.1391, -2.6909], [-2.7231, -4.7111, -20.1285], [-2.7486, -4.6668, -17.5519], [2.7197, -11.001, -18.8491], [-0.0055, -3.1461, -18.8523], [2.8439, -4.6193, -14.8051], [2.8439, -4.6194, -12.1046], [-2.6803, -10.9777, -13.4548], [0.0113, -12.5714, -13.4548], [2.7031, -4.7133, -9.3244], [2.7116, -4.7133, -6.7691], [-2.7156, -10.9764, -8.0613], [0.0027, -12.5697, -8.0606], [2.7195, -4.7087, -3.9806], [2.7195, -4.7087, -1.4013], [-2.7246, -10.9928, -2.6909], [-0.0026, -12.5654, -2.6909], [2.7116, -4.7133, -20.1406], [2.7031, -4.7133, -17.5853], [-2.7156, -10.9764, -18.8484], [0.0027, -12.5697, -18.8491], [-0.143, -0.0588, -14.8052], [-0.143, -0.0588, -12.1045], [-0.0754, -15.6497, -13.4548], [-3.4603, -8.0918, -13.4549], [0.0087, 0.0162, -9.3243], [0.0044, 0.0087, -6.7691], [0.0057, -15.7097, -8.0574], [-2.7367, -7.8598, -8.0403], [-0.0035, 0.0042, -3.9806], [-0.0035, 0.0042, -1.4012], [-0.0025, -15.71, -2.6909], [-2.7253, -7.8526, -2.6909], [0.0044, 0.0087, -20.1406], [0.0087, 0.0162, -17.5854], [0.0057, -15.7097, -18.8523], [-2.7367, -7.8598, -18.8694]]}}}}, "for reference, copper's vacancy, calculated alike": {"migration barrier, eV": {"r²SCAN": 0.81, "PBEsol": 0.82, "RPBE": 0.69}, "activation energy, with its formation, eV": {"r²SCAN": 1.96, "PBEsol": 2.07, "RPBE": 1.68}}, "doubts": ["Some of these results are doubtful; see the notes after them."], "notes_on_the_results": {"doubts": ["The potential's search left paths untried or unsettled that might be lower along c."]}, "run_times": ["r²SCAN relaxation of the crystal, and its stresses in each functional, in our DFT code (7 atoms): 95 s on 16 vCPUs (AMD EPYC).", "r²SCAN relaxation in our DFT code, 2 runs (111 to 112 atoms): 14 to 146 s each on 16 vCPUs (AMD EPYC).", "r²SCAN single point, with a search for lower electronic states, in our DFT code (112 atoms): 435 s on 16 vCPUs (AMD EPYC).", "PBEsol single point, with a search for lower electronic states, in our DFT code (112 atoms): 233 s on 16 vCPUs (AMD EPYC).", "RPBE single point, with a search for lower electronic states, in our DFT code (112 atoms): 286 s on 16 vCPUs (AMD EPYC).", "r²SCAN vibrations in our DFT code, 5 runs (111 to 112 atoms): 16 to 400 s each on one H200.", "search for forms and paths on a learned potential (111 atoms): 2,037 s on 16 vCPUs (AMD EPYC).", "r²SCAN single points on proposed structures in our DFT code, 2 runs (111 atoms): 192 to 527 s each on 16 vCPUs (AMD EPYC).", "r²SCAN climbing-image elastic band in our DFT code, 3 runs (111 atoms): 31 to 57 s each on one H200.", "r²SCAN single point, with a search for lower electronic states, in our DFT code, 3 runs (111 atoms): 20 to 29 s each on one H200.", "PBEsol single point, with a search for lower electronic states, in our DFT code, 3 runs (111 atoms): 16 s each on one H200.", "RPBE single point, with a search for lower electronic states, in our DFT code, 3 runs (111 atoms): 14 to 15 s each on one H200."]}